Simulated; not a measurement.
{"formula": "Ba2NAt", "space_group": "R-3m", "property": "orbital make-up of the electronic states", "method": {"name": "r²SCAN+rVV10, with Löwdin's projections of the states", "program": "our DFT code", "known_error": "In our tests on 61 crystals, our DFT code and VASP agreed within 0.05 eV on a centre and 1 point on a share nine times in ten, but another choice of orbitals often changes a share by 10 to 60% of itself, and typically moves a centre by 0.1 eV, or by 0.3 for an early metal's d and 0.7 for a metal's p."}, "notes": ["Our DFT code projects the states on free atoms' orbitals, made orthogonal by Löwdin's method, and our own script averages over energy, so counts and shares are approximate.", "A shell's centre is the mean energy of the middle 80% of its filled states, over all its element's atoms, and its marks are the means around their 10% and 90% points. Its count includes its share of the bonds, so a formally empty shell has one too.", "What a shell has below the lowest energy that is counted, as in the 2s bands of N, O and F, is left out, so its count can be short.", "Energies are from the valence-band top, and states are counted down to −12 eV, or −17 for Ba 5p. A shell may have gaps between its marks, so its centre is a mean and needn't be a level. Weight in a distant band can pull a mark far out, and the centre too.", "The shares of the highest filled and the lowest empty state are means over any states that are degenerate with them. Those within 0.3 eV can differ, since a flatter band nearby can outweigh that state.", "The rest of the states lies in shells that aren't named, such as most elements' outer s, or in no orbital, as between the atoms. Most metals' empty p shells aren't projected on, so their neighbours' counts and shares take in part of that weight.", "The empty d shell of Ba is projected on for the shares, and not for the counts.", "The d shell of Ba is wide enough to take in part of the neighbours' states, so its weight in the filled states can be too high.", "These states are calculated without spin–orbit coupling, which would split At 6p and Ba 5p.", "The remaining notes are on the crystal's structure and ground state.", "Nearly all the compounds of At from which the hull is built are copies of like elements' compounds, so a missing competing phase is likelier than usual.", "Spin–orbit coupling, left out unless a result names it, is strong in At. In our r²SCAN tests it raised four astatides' formation energies by 0.2 eV per At atom, lowered KAtF₄'s by as much, and narrowed the astatides' gaps by up to 0.9 eV.", "The gap in r²SCAN+rVV10 is typically 20 to 30% too narrow, by our tests."], "values": {"filled_shells": {"Ba 5p": {"electrons_per_atom": 6.0, "centre_eV": -12.73, "lower_mark_eV": -13.7, "upper_mark_eV": -11.9}, "N 2p": {"electrons_per_atom": 4.7, "centre_eV": -0.52, "lower_mark_eV": -0.9, "upper_mark_eV": -0.2}, "At 6p": {"electrons_per_atom": 5.6, "centre_eV": -3.0, "lower_mark_eV": -3.9, "upper_mark_eV": -1.8}}, "shares_within_0.3_eV_of_the_valence_band_top_percent": {"N 2p": 74, "Ba 5d": 17, "At 6p": 2, "the rest": 8}, "shares_within_0.3_eV_of_the_conduction_band_bottom_percent": {"Ba 5d": 94, "At 6p": 1, "N 2p": 1, "the rest": 5}, "shares_of_the_highest_filled_state_percent": {"N 2p": 78, "Ba 5d": 10, "At 6p": 3, "the rest": 9}, "shares_of_the_lowest_empty_state_percent": {"Ba 5d": 95, "the rest": 5}}, "structure": {"cell": {"a": 4.206, "c": 25.312}, "sites": [["Ba", "6c", 0, 0, 0.2767], ["N", "3a", 0, 0, 0], ["At", "3b", 0, 0, 0.5]], "relaxed_in": "r²SCAN+rVV10", "starting_structure": "a guess, made by putting other elements into another crystal's structure, with its cell estimated from like compounds, by learned potentials and a fit to DFT's volumes"}, "ground_state": {"method": "r²SCAN+rVV10", "program": "our DFT code", "energy_above_hull_meV_per_atom": 0, "magnetic_order": "none"}, "notes_on_the_results": {"notes": ["The highest energy at which Ba 5p holds most of the states is −12.26 eV, and the next band begins 1.40 eV above that."]}, "run_times": {"this_property": ["Our DFT code, r²SCAN+rVV10 single point with density of states, 2 runs (4 atoms, 7×7×7 k-mesh, 15×15×15 k-mesh for the density of states): 10 to 17 s each on 16 vCPUs.", "Of these, the runs added for the analysis of the shells (methods run: r²SCAN+rVV10) used 4.5 vCPU-minutes.", "Of these, the runs added for the analysis of the band edges (methods run: r²SCAN+rVV10) used 2.7 vCPU-minutes.", "A calculation may also rest on runs that weren't added for it."]}}